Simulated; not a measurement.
{"series": "Selective deposition: Ru(EtCp)(NC₄H₄) [(ethylcyclopentadienyl)(pyrrolyl)ruthenium] on a layer of each inhibitor on bare Ru(0001)", "what_changes": "the inhibitor", "about": "These values are gathered from the members' own records, and the series may have further members that aren't given here. A pair of members is compared in the methods that have both. The methods disagree on it if two put it in opposite orders, each by more than any stated margin, and it's otherwise too close to tell if one is within that margin. Signs are counted likewise. A percentage is null where the mean size is within the margin. Agreement between methods doesn't show that they're right.", "quantities": [{"quantity": "the whole precursor's adsorption energy on the full layer, in eV", "methods_and_checks": ["Plane-wave PAW DFT on slabs in the DFT code. Learned potentials proposed the structures, r²SCAN+rVV10 converged them, and any other method is a single point on those. Energies have no zero-point terms. Each member has the fastest of its searched reactions, by transition-state theory at 250 °C and 10 Pa, so the sort can change along the series. A product can fall back until its by-product leaves, or until a further step uses it up, which is assumed to take a second. An H atom that splits off an arriving molecule on a metal is assumed not to return. The layer is one packing in a small periodic cell, on an ideal slab, and a missing molecule repeats in every cell. A real layer has a range of gaps, and boundaries and dirt, and can spread aside to make room. A co-reactant can also change it, as by hydrolysing a silane's remaining ligands. So these numbers don't say whether a real film grows. No barrier in a layer has been checked against a measurement. Forty cases on layers were searched again, from another seed and with twice the effort. In r²SCAN+rVV10, 76 bound states moved by 0.06 eV on average (5% of the binding), and three were lower by 0.2 to 0.9 eV. 126 reactions' tops moved by 0.15 eV (13% of their mean distance from the gas's level): 12 were lower by 0.2 to 1.3 eV, and 14 higher by 0.2 to 1.0. So the fastest rate at 250 °C moved over a hundredfold on 17 of 75 faces. Both searches share their potentials and their rules for sites, and can miss the same path. These are calculated steps on ideal slabs, and no forecast of whether or where a film grows, even where the methods agree. A rule that we built on such steps called 22 of 50 published cases of selective deposition rightly (44%), where always saying “no selectivity” gets 25."], "members": [{"member": "BuSH [butanethiol]", "r²SCAN+rVV10": -0.51, "rev-vdW-DF2": -0.44, "optB88-vdW": -0.69}, {"member": "SiMe₂(NMe₂)₂ [bis(dimethylamino)dimethylsilane]", "note": "It binds more strongly beyond a barrier to its entry.", "r²SCAN+rVV10": -0.76, "rev-vdW-DF2": -0.64, "optB88-vdW": -0.89}, {"member": "SiMe₃(NMe₂) [(dimethylamino)trimethylsilane]", "r²SCAN+rVV10": -0.72, "rev-vdW-DF2": -0.59, "optB88-vdW": -0.83}, {"member": "aniline", "r²SCAN+rVV10": -1.78, "rev-vdW-DF2": -1.54, "optB88-vdW": -1.72}]}, {"quantity": "the energy of the fastest reaction's top on the full layer, from the reactants, in eV"}, {"quantity": "the whole precursor's adsorption energy on the layer with one molecule missing, in eV", "methods_and_checks": ["Plane-wave PAW DFT on slabs in the DFT code. Learned potentials proposed the structures, r²SCAN+rVV10 converged them, and any other method is a single point on those. Energies have no zero-point terms. Each member has the fastest of its searched reactions, by transition-state theory at 250 °C and 10 Pa, so the sort can change along the series. A product can fall back until its by-product leaves, or until a further step uses it up, which is assumed to take a second. An H atom that splits off an arriving molecule on a metal is assumed not to return. The layer is one packing in a small periodic cell, on an ideal slab, and a missing molecule repeats in every cell. A real layer has a range of gaps, and boundaries and dirt, and can spread aside to make room. A co-reactant can also change it, as by hydrolysing a silane's remaining ligands. So these numbers don't say whether a real film grows. No barrier in a layer has been checked against a measurement. Forty cases on layers were searched again, from another seed and with twice the effort. In r²SCAN+rVV10, 76 bound states moved by 0.06 eV on average (5% of the binding), and three were lower by 0.2 to 0.9 eV. 126 reactions' tops moved by 0.15 eV (13% of their mean distance from the gas's level): 12 were lower by 0.2 to 1.3 eV, and 14 higher by 0.2 to 1.0. So the fastest rate at 250 °C moved over a hundredfold on 17 of 75 faces. Both searches share their potentials and their rules for sites, and can miss the same path. These are calculated steps on ideal slabs, and no forecast of whether or where a film grows, even where the methods agree. A rule that we built on such steps called 22 of 50 published cases of selective deposition rightly (44%), where always saying “no selectivity” gets 25."], "members": [{"member": "BuSH [butanethiol]", "r²SCAN+rVV10": -0.64, "rev-vdW-DF2": -0.57, "optB88-vdW": -0.88}, {"member": "SiMe₂(NMe₂)₂ [bis(dimethylamino)dimethylsilane]", "r²SCAN+rVV10": -1.56, "rev-vdW-DF2": -1.31, "optB88-vdW": -1.57}, {"member": "SiMe₃(NMe₂) [(dimethylamino)trimethylsilane]", "r²SCAN+rVV10": -2.25, "rev-vdW-DF2": -2.0, "optB88-vdW": -2.24}, {"member": "aniline", "r²SCAN+rVV10": -3.64, "rev-vdW-DF2": -3.29, "optB88-vdW": -3.26}]}, {"quantity": "the energy of the fastest reaction's top on the layer with one molecule missing, from the reactants, in eV"}]}